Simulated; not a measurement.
{"subject": "a clean grain boundary", "material": "Si (diamond)", "boundary": "Σ41 (540)[001] symmetric tilt boundary", "method": "Plane-wave PAW DFT in our DFT code, at 0 K, without vibrations or spin–orbit coupling. The cell is a periodic bicrystal of 144 atoms, with two equivalent boundaries about 15 Å apart. r²SCAN relaxed its atoms (to 0.01 eV/Å, from a shaken start in place of the program's test for saddles) and its third vector, with the other two held at r²SCAN's bulk lattice. The boundary's energy is the bicrystal's excess over the perfect crystal, on the same k-points in the plane. The work of separation is the energy to part one boundary into two faces in the same repeat, so it has no plastic work and no larger reconstruction. The faces are as the cut leaves them, and may keep part of the boundary. r²SCAN relaxed the faces on a coarser mesh, and their energy is on the bicrystal's. The values in HSE06 and PBEsol are single points on r²SCAN's structures, scaled evenly to each method's own bulk volume. The bicrystal's mesh has 5 k-points (3 in HSE06), a Gaussian smearing of 0.01 eV is extrapolated to none, and the smooth cutoff's middle is 450 eV in r²SCAN, 300 eV in HSE06 and 450 eV in PBEsol. The search for lower electronic states was on for these energies.", "search": "Potentials only proposed the structures. 2,635 trials, many with annealing, varied the grains' slide and the boundary's number of atoms, in one coincidence cell alone. Most ran on Tersoff's and Kumagai's potentials for silicon, scaled to this lattice, and the learned potential PET-MAD ranked the best. The first two searches, which were independent, ended on the same energy. r²SCAN relaxed 3 candidates, and this is the lowest that ended soundly, or the simplest within 0.003 J/m² plus 0.7% of it. The cut is the weakest that the potential found among 115 flat and wavy ones, with the two weakest compared in r²SCAN.", "lab_check": "Our energies of semiconductors' boundaries have no lab check, as we found no usable measurement in Si or Ge.", "our_tests": "These are of samples from all our crystals. Of 62 boundaries searched again, about three times as long and from other seeds, 4 fell by 3 to 5% in energy and no other by over 1%. In 30, grains 1.7 times as thick changed the energy by 1.3% on average (at most 6.5%), and the excess volume by 0.03 Å (10% of its mean). Relaxing 13 again, with no symmetry and the program's own tolerances and test for saddles, left 12 within 0.5%, while one grain of the other transformed. On six, VASP's r²SCAN was within 3% of our DFT code's in the work of separation, and in the energy within 4%, or 0.003 J/m² for a twin of 0.02.", "doubts": ["Its work of separation is an upper bound, as a larger repeat or a further search may find a weaker cut.", "Some of these results are doubtful; see the notes after them."], "geometry": {"relation": "The upper grain is the lower one turned by 180° about the boundary's normal.", "disorientation_deg": 12.7, "lower_grain's_directions": {"x": "[001]", "y": "[4-50]"}, "r²SCAN_lattice_constants_A": [5.444, 5.444, 5.444], "in_series": ["symmetric tilt about [001], at 77.3° (the tilt angle, which is 0° on (100))"]}, "boundary_energy_J_m2": {"r²SCAN": 0.626, "HSE06": 0.624, "PBEsol": 0.542}, "work_of_separation_J_m2": {"r²SCAN": 2.75, "HSE06": 2.76, "PBEsol": 2.6}, "agreement": "The methods agree on the sign of the boundary's energy, and span 13% of r²SCAN's value. The methods agree on the sign of the work of separation, and span 6% of r²SCAN's value.", "r²SCAN_form": {"about": "A bond joins atoms within 2.95 Å. An atom is disturbed if its nearest shells, of twelve or more atoms, lie, as a root mean square, over a tenth of the shortest bond from their places in either grain. A hole's radius is the distance from its middle to the nearest nucleus. Counts are for one boundary.", "excess_volume_A3_per_A2": -0.02, "repeat_in_coincidence_cells": 1, "repeat's_area_A2": 94.9, "the_boundary's_plane_is": "no mirror or glide plane", "disturbed_atoms_per_nm2": 30.6, "net_bonds_missing_per_nm2": 0.0, "bonds_cut_in_separation_per_nm2": 10.5, "shortest_distances_A": {"bicrystal": {"Si–Si": 2.28}, "bulk": {"Si–Si": 2.36}}, "roomiest_hole's_radius_A": {"bicrystal": 2.55, "bulk": 2.36}}, "r²SCAN_sites": {"about": "The 12 most disturbed of the boundary's unlike sites, and then the bulk's.", "columns": ["element", "height_over_the_boundary_A", "in_each_repeat", "bonds", "shortest_bond_A", "mean_bond_A", "voronoi_volume_A3"], "rows": [["Si", 0.0, 1, 4, 2.31, 2.34, 19.9], ["Si", 0.74, 2, 4, 2.29, 2.32, 19.2], ["Si", 1.91, 2, 4, 2.31, 2.36, 20.3], ["Si", 1.18, 2, 4, 2.38, 2.46, 23.3], ["Si", 2.51, 2, 4, 2.29, 2.33, 18.9], ["Si", 0.94, 2, 4, 2.28, 2.3, 18.4], ["Si", 3.76, 2, 4, 2.37, 2.38, 20.4], ["Si", 1.02, 2, 4, 2.38, 2.42, 21.9], ["Si", 3.26, 2, 4, 2.36, 2.4, 21.0], ["Si", 0.95, 2, 4, 2.3, 2.32, 19.1], ["Si", 0.97, 2, 4, 2.32, 2.34, 19.7], ["Si", 0.97, 2, 4, 2.34, 2.36, 20.2], ["Si", "bulk", null, 4, 2.36, 2.36, 20.2]]}, "band_edges_eV": {"about": "The bicrystal's levels are of its sampled k-points alone, which can miss their extremes by tenths of an eV, and a level within about 0.05 eV of an edge can't be told from it. The grains' edges are the perfect crystal's, aligned by the potentials at the atoms in their middles, and where the grains differ, the edge nearer to midgap is taken, and their offset alone narrows the cell's gap. A level beyond its edge, or a gap wider than the crystal's, comes from that sampling or the thin grains, and means only that no level was found in the gap there.", "r²SCAN": {"gap": 0.61, "the_perfect_crystal's_gap": 0.78, "highest_filled_level_over_the_valence_edge": 0.14, "lowest_empty_level_over_the_conduction_edge": -0.03}, "HSE06": {"gap": 0.97, "the_perfect_crystal's_gap": 1.14, "highest_filled_level_over_the_valence_edge": 0.14, "lowest_empty_level_over_the_conduction_edge": -0.03}, "PBEsol": {"gap": 0.34, "the_perfect_crystal's_gap": 0.48, "highest_filled_level_over_the_valence_edge": 0.13, "lowest_empty_level_over_the_conduction_edge": 0.0}}, "r²SCAN_other_forms": [{"repeat_in_coincidence_cells": 1, "boundary_energy_J_m2": 0.636, "excess_volume_A3_per_A2": 0.18}, {"repeat_in_coincidence_cells": 1, "boundary_energy_J_m2": 0.703, "excess_volume_A3_per_A2": 0.02}], "r²SCAN_structure": {"about": "The relaxed bicrystal, in Cartesian Å. One boundary lies at z = 15.28, and the other at about 0.", "cell": [[5.444, 0.0, 0.0], [2.722, 17.43, 0.0], [0.0, 0.0, 30.569]], "atoms": ["Si 6.81 10.25 0.00", "Si 4.97 11.57 0.74", "Si 6.15 13.51 0.94", "Si 4.76 15.34 0.95", "Si 2.05 1.66 0.97", "Si 6.15 17.19 0.97", "Si 3.42 3.59 0.99", "Si 2.06 5.55 1.02", "Si 3.54 7.45 1.18", "Si 2.26 9.32 1.91", "Si 3.55 11.20 2.51", "Si 2.18 13.14 2.69", "Si 3.44 15.10 2.84", "Si 7.52 17.01 2.87", "Si 0.72 1.50 2.90", "Si 4.80 3.43 2.94", "Si 6.23 5.33 3.06", "Si 4.84 7.23 3.26", "Si 6.23 9.09 3.76", "Si 4.93 11.00 4.33", "Si 6.22 12.95 4.54", "Si 4.86 14.87 4.68", "Si 6.18 16.82 4.77", "Si 2.10 1.31 4.82", "Si 3.48 3.22 4.90", "Si 2.11 5.13 5.04", "Si 3.51 7.03 5.26", "Si 2.14 8.90 5.70", "Si 3.49 10.79 6.17", "Si 2.15 12.72 6.41", "Si 3.48 14.65 6.56", "Si 7.57 16.58 6.65", "Si 0.76 1.08 6.73", "Si 4.85 3.00 6.82", "Si 0.77 4.92 6.98", "Si 4.85 6.84 7.21", "Si 6.22 8.72 7.64", "Si 4.85 10.59 8.08", "Si 6.21 12.51 8.31", "Si 4.85 14.43 8.46", "Si 6.20 16.35 8.55", "Si 2.13 0.85 8.63", "Si 3.48 2.78 8.72", "Si 2.15 4.71 8.87", "Si 3.49 6.64 9.12", "Si 2.14 8.53 9.58", "Si 3.51 10.40 10.03", "Si 2.11 12.30 10.25", "Si 3.48 14.21 10.38", "Si 7.54 16.12 10.47", "Si 0.73 0.61 10.51", "Si 4.86 2.56 10.61", "Si 0.78 4.48 10.75", "Si 4.93 6.43 10.95", "Si 6.23 8.34 11.52", "Si 4.84 10.20 12.03", "Si 6.23 12.10 12.23", "Si 4.80 14.00 12.35", "Si 6.16 15.93 12.38", "Si 2.08 0.42 12.42", "Si 3.44 2.33 12.44", "Si 2.18 4.29 12.59", "Si 3.55 6.23 12.77", "Si 2.26 8.11 13.37", "Si 3.54 9.98 14.10", "Si 2.06 11.88 14.27", "Si 3.42 13.84 14.30", "Si 0.70 0.24 14.32", "Si 7.50 15.77 14.32", "Si 4.76 2.09 14.33", "Si 0.71 3.92 14.35", "Si 4.97 5.86 14.54", "Si 1.36 7.18 15.28", "Si 3.20 5.86 16.02", "Si 2.01 3.92 16.22", "Si 3.41 2.09 16.24", "Si 6.12 15.77 16.25", "Si 2.02 0.24 16.25", "Si 4.75 13.84 16.27", "Si 6.10 11.88 16.30", "Si 4.62 9.98 16.47", "Si 5.90 8.11 17.20", "Si 4.61 6.23 17.80", "Si 5.99 4.29 17.97", "Si 4.73 2.33 18.12", "Si 0.65 0.42 18.15", "Si 7.45 15.93 18.19", "Si 3.36 14.00 18.22", "Si 1.94 12.10 18.34", "Si 3.32 10.20 18.54", "Si 1.94 8.34 19.05", "Si 3.24 6.43 19.62", "Si 1.94 4.48 19.82", "Si 3.30 2.56 19.96", "Si 1.99 0.61 20.06", "Si 6.07 16.12 20.10", "Si 4.68 14.21 20.19", "Si 6.05 12.30 20.32", "Si 4.66 10.40 20.54", "Si 6.03 8.53 20.99", "Si 4.67 6.64 21.45", "Si 6.01 4.71 21.69", "Si 4.68 2.78 21.84", "Si 0.60 0.85 21.94", "Si 7.41 16.35 22.02", "Si 3.32 14.43 22.11", "Si 7.40 12.51 22.26", "Si 3.31 10.59 22.49", "Si 1.94 8.72 22.93", "Si 3.31 6.84 23.36", "Si 1.95 4.92 23.59", "Si 3.32 3.00 23.75", "Si 1.97 1.08 23.84", "Si 6.04 16.58 23.92", "Si 4.68 14.65 24.01", "Si 6.01 12.72 24.16", "Si 4.67 10.79 24.40", "Si 6.03 8.90 24.87", "Si 4.66 7.03 25.31", "Si 6.05 5.13 25.53", "Si 4.68 3.22 25.67", "Si 0.62 1.31 25.75", "Si 7.43 16.82 25.80", "Si 3.30 14.87 25.89", "Si 7.39 12.95 26.03", "Si 3.24 11.00 26.24", "Si 1.94 9.09 26.81", "Si 3.32 7.23 27.31", "Si 1.94 5.33 27.51", "Si 3.36 3.43 27.63", "Si 2.00 1.50 27.67", "Si 6.09 17.01 27.70", "Si 4.73 15.10 27.73", "Si 5.99 13.14 27.88", "Si 4.61 11.20 28.06", "Si 5.90 9.32 28.66", "Si 4.62 7.45 29.39", "Si 6.10 5.55 29.55", "Si 4.75 3.59 29.58", "Si 7.46 17.19 29.60", "Si 0.67 1.66 29.60", "Si 3.41 15.34 29.61", "Si 7.46 13.51 29.63", "Si 3.20 11.57 29.83"]}, "notes_on_the_results": {"doubts": ["The grains are distorted even in their middles (an atom's neighbours lie up to 0.21 Å from their places), so the two boundaries interact. ", "Its other forms may differ from it only in their grains' thickness."]}, "run_times": ["search for the boundary's low forms, on Tersoff's potential for silicon (in LAMMPS) and the learned potential PET-MAD: 1,399 s on 16 vCPUs (Intel Xeon).", "search for the boundary's low forms, on Kumagai's potential for silicon (in LAMMPS) and the learned potential PET-MAD: 485 s on 16 vCPUs (AMD EPYC).", "r²SCAN relaxation of the bulk, in our DFT code (2 atoms): 4 s on 16 vCPUs (AMD EPYC).", "r²SCAN relaxation of one form of the boundary, with single points of it and of the perfect crystal, in our DFT code, 3 runs (140 to 144 atoms): 77 to 88 s each on 16 vCPUs (AMD EPYC).", "r²SCAN single points of the bicrystal and the perfect crystal, in our DFT code, 3 runs (140 to 144 atoms): 121 to 240 s each on 16 vCPUs (AMD EPYC).", "search for the weakest cut, on the learned potential PET-MAD (144 atoms): 189 s on 16 vCPUs (AMD EPYC).", "r²SCAN relaxation and single point of the cleaved cell, in our DFT code, 2 runs (144 atoms): 243 to 429 s each on 16 vCPUs (AMD EPYC).", "HSE06 relaxation of the bulk, in our DFT code (2 atoms): 17 s on 16 vCPUs (AMD EPYC).", "HSE06 single points of the bicrystal and the perfect crystal, in our DFT code (144 atoms): 32 s on one H100.", "HSE06 single point of the cleaved cell, in our DFT code (144 atoms): 23 s on one H100.", "PBEsol relaxation of the bulk, in our DFT code (2 atoms): 4 s on 16 vCPUs (AMD EPYC).", "PBEsol single points of the bicrystal and the perfect crystal, in our DFT code (144 atoms): 183 s on 16 vCPUs (AMD EPYC).", "PBEsol single point of the cleaved cell, in our DFT code (144 atoms): 85 s on 16 vCPUs (AMD EPYC)."]}